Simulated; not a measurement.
{"series": "The wires of Ti (hcp) along [2-1-10]", "what_changes": "the diameter, and with it the cross-section's shape and any surplus element", "about": "These values are gathered from the members' own records, and the series may have further members that aren't given here. A pair of members is compared in the methods that have both. The methods disagree on it if two put it in opposite orders, each by more than any stated margin, and it's otherwise too close to tell if one is within that margin. Signs are counted likewise. A percentage is null where the mean size is within the margin. Agreement between methods doesn't show that they're right.", "quantities": [{"quantity": "the ballistic conductance per area along [2-1-10], in 1/(fΩ m²)", "methods_and_checks": ["Plane-wave DFT in VASP, for perfect, free-standing cuts through the crystal, relaxed in r²SCAN in their shortest repeat, and scaled to each other method's lattice. Sizes are nominal. The ballistic conductance counts the open channels at 300 K, and isn't a resistivity. It hasn't been checked against measurements."], "members": [{"member": "0.47 nm, of Ti3", "note": "In PBEsol the structure from r²SCAN's first relaxation is over 10 meV lower than this one, and has a conductance that differs by over a tenth. So any agreement between the methods rests on this structure. It has moments in r²SCAN, unlike the bulk in these runs. r²SCAN tends to overestimate a metal's moments, so they may be too large or spurious. In r²SCAN two starts ended in different states of the spins, and this is the lowest that we found.", "r²SCAN": 1.31, "PBEsol": 1.58, "RPBE": 1.1}, {"member": "0.61 nm, of Ti5", "note": "An atom moved by 0.7 Å from the ideal cut, so this has partly rebuilt itself, and may no longer have the named faces or the crystal's packing. It has moments in r²SCAN, unlike the bulk in these runs. r²SCAN tends to overestimate a metal's moments, so they may be too large or spurious. In r²SCAN a start from larger moments didn't settle or gave no result.", "r²SCAN": 0.759, "PBEsol": 0.876, "RPBE": 0.933}, {"member": "0.87 nm, of Ti10", "note": "It has moments in r²SCAN, unlike the bulk in these runs. r²SCAN tends to overestimate a metal's moments, so they may be too large or spurious. The methods differ by over half on the largest moment, which is part of their spread. In r²SCAN a start from larger moments didn't settle or gave no result.", "r²SCAN": 0.804, "PBEsol": 0.924, "RPBE": 0.836}, {"member": "1.03 nm, of Ti14", "note": "A start with moments didn't settle or gave no result, so a lower magnetic state may be missed. It has moments in r²SCAN, unlike the bulk in these runs. r²SCAN tends to overestimate a metal's moments, so they may be too large or spurious. In r²SCAN a start from larger moments didn't settle or gave no result.", "r²SCAN": 0.756, "PBEsol": 0.834, "RPBE": 0.753}, {"member": "1.16 nm, of Ti18", "note": "An atom moved by 1.6 Å from the ideal cut, so this has partly rebuilt itself, and may no longer have the named faces or the crystal's packing. A start with moments didn't settle or gave no result, so a lower magnetic state may be missed. It has moments in r²SCAN, unlike the bulk in these runs. r²SCAN tends to overestimate a metal's moments, so they may be too large or spurious. In PBEsol two starts ended in different states of the spins. ", "r²SCAN": 0.616, "PBEsol": 0.699, "RPBE": 0.657}], "agreement": {"margin": 0.02, "all methods": {"on_each_member's_sign": {"agree": 5, "disagree": 0}, "on_each_pair's_order": {"agree": 8, "disagree": 1, "too_close_to_tell": 1}}, "PBEsol against r²SCAN": {"on_each_member's_sign": {"agree": 5, "disagree": 0}, "on_each_pair's_order": {"agree": 9, "disagree": 0, "too_close_to_tell": 1}, "mean_difference": 0.134, "mean_absolute_difference_as_percent_of_the_mean_size": 15.7, "mean_absolute_difference_in_changes_between_members_as_percent_of_their_mean_size": 29.3}, "RPBE against r²SCAN": {"on_each_member's_sign": {"agree": 5, "disagree": 0}, "on_each_pair's_order": {"agree": 8, "disagree": 1, "too_close_to_tell": 1}, "mean_difference": 0.0068, "mean_absolute_difference_as_percent_of_the_mean_size": 10.8, "mean_absolute_difference_in_changes_between_members_as_percent_of_their_mean_size": 56.5}}}, {"quantity": "the excess energy over the bulk and any surplus element, for the nominal surface, in J/m²", "methods_and_checks": ["Plane-wave DFT in VASP, for perfect, free-standing cuts through the crystal, relaxed in r²SCAN in their shortest repeat, and scaled to each other method's lattice. Sizes are nominal. The ballistic conductance counts the open channels at 300 K, and isn't a resistivity. It hasn't been checked against measurements."], "members": [{"member": "0.47 nm, of Ti3", "note": "In PBEsol the structure from r²SCAN's first relaxation is over 10 meV lower than this one, and has a conductance that differs by over a tenth. So any agreement between the methods rests on this structure. It has moments in r²SCAN, unlike the bulk in these runs. r²SCAN tends to overestimate a metal's moments, so they may be too large or spurious. In r²SCAN two starts ended in different states of the spins, and this is the lowest that we found.", "r²SCAN": 2.25, "PBEsol": 2.34, "RPBE": 1.94}, {"member": "0.61 nm, of Ti5", "note": "An atom moved by 0.7 Å from the ideal cut, so this has partly rebuilt itself, and may no longer have the named faces or the crystal's packing. It has moments in r²SCAN, unlike the bulk in these runs. r²SCAN tends to overestimate a metal's moments, so they may be too large or spurious. In r²SCAN a start from larger moments didn't settle or gave no result.", "r²SCAN": 2.15, "PBEsol": 2.24, "RPBE": 1.87}, {"member": "0.87 nm, of Ti10", "note": "It has moments in r²SCAN, unlike the bulk in these runs. r²SCAN tends to overestimate a metal's moments, so they may be too large or spurious. The methods differ by over half on the largest moment, which is part of their spread. In r²SCAN a start from larger moments didn't settle or gave no result.", "r²SCAN": 2.11, "PBEsol": 2.21, "RPBE": 1.84}, {"member": "1.03 nm, of Ti14", "note": "A start with moments didn't settle or gave no result, so a lower magnetic state may be missed. It has moments in r²SCAN, unlike the bulk in these runs. r²SCAN tends to overestimate a metal's moments, so they may be too large or spurious. In r²SCAN a start from larger moments didn't settle or gave no result.", "r²SCAN": 2.11, "PBEsol": 2.25, "RPBE": 1.86}, {"member": "1.16 nm, of Ti18", "note": "An atom moved by 1.6 Å from the ideal cut, so this has partly rebuilt itself, and may no longer have the named faces or the crystal's packing. A start with moments didn't settle or gave no result, so a lower magnetic state may be missed. It has moments in r²SCAN, unlike the bulk in these runs. r²SCAN tends to overestimate a metal's moments, so they may be too large or spurious. In PBEsol two starts ended in different states of the spins. ", "r²SCAN": 2.05, "PBEsol": 2.19, "RPBE": 1.82}], "agreement": {"margin": 0.03, "all methods": {"on_each_member's_sign": {"agree": 5, "disagree": 0}, "on_each_pair's_order": {"agree": 6, "disagree": 0, "too_close_to_tell": 4}}, "PBEsol against r²SCAN": {"on_each_member's_sign": {"agree": 5, "disagree": 0}, "on_each_pair's_order": {"agree": 6, "disagree": 0, "too_close_to_tell": 4}, "mean_difference": 0.112, "mean_absolute_difference_as_percent_of_the_mean_size": 5.2, "mean_absolute_difference_in_changes_between_members_as_percent_of_their_mean_size": 34.1}, "RPBE against r²SCAN": {"on_each_member's_sign": {"agree": 5, "disagree": 0}, "on_each_pair's_order": {"agree": 6, "disagree": 0, "too_close_to_tell": 4}, "mean_difference": -0.268, "mean_absolute_difference_as_percent_of_the_mean_size": 12.6, "mean_absolute_difference_in_changes_between_members_as_percent_of_their_mean_size": 43.2}}}]}